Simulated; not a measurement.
{"reaction": "MoHF5 + SiH4 → MoH2F4 + SiH3F", "what": "Exchange of ligands in the gas: F on Mo changes places with H on the Si of SiH4.", "about": "One reaction of two uncharged molecules in the gas. The first is a precursor for atomic layer or chemical vapour deposition, a fragment of one or the product of its earlier exchanges, and the other a co-reactant, etchant, by-product or radical that it may meet. Such reactions run where doses overlap, and are only analogues of those on a surface. The reaction was listed by rule, so the same pair may react faster in another way, and its molecules may never have been made. Each is taken as a monomer, though some, such as BH3 and many of Al's, dimerise. Formulas show which atoms are joined, and no multiple bonds.", "method": {"program": "PySCF 2.15.1, in Gaussian basis sets with density fitting. Elements beyond Kr have scalar-relativistic core potentials, and lighter ones no relativity.", "search": "The learned potential OrbMol-v2 searched each molecule's shapes, conformers and spins. It sought the path from random guesses with the bonds half made, and by drawing the free molecules together, and followed each saddle down on both sides. Isomers of one complex are taken to interconvert freely.", "structures": "The lowest few forms of each molecule and the lowest path's saddles were relaxed in ωB97X-D3(BJ), in def2-TZVP with def2-SVP on C and H. So were that path's intermediates, and the reactants' complex and the deepest one where the potential binds them by over 34 kJ/mol, in one whole spin. That functional also gave the harmonic vibrations (by finite differences), the dipoles, the Mayer bond orders and the Hirshfeld charges, whose free atoms are spherical, spin-restricted Hartree–Fock ones.", "energies": "Single points on those structures in def2-TZVPD, with no counterpoise correction. ωB97M-V is the main method, and each molecule has the spin that is lowest in it. Open shells are unrestricted, and so is a singlet saddle, pair's complex or molecule with a partly filled d shell, where ωB97X-D3(BJ) finds that lower. Those states were tested for stability only in that functional, from which the others start. The d⁰ molecules of Cr, Ru and Os were tested too, unless a doubt says otherwise, but are taken as open shells only where all four functionals prefer that by 8 kJ/mol or more, since exact exchange favours it. Other singlet molecules are restricted and untested. r²SCAN has no exact exchange, and usually puts barriers too low. Spin–orbit coupling is left out, but for the levels of free O, OH and halogen atoms, which are from separate first-order PBE0 runs in our DFT code.", "CCSD(T)": "On restricted Hartree–Fock orbitals with a frozen core, in def2-TZVPP, plus MP2's change on going to def2-QZVPP. It isn't extrapolated to a complete basis. Transition metals' outer s and p shells, and the d shells of Ga to Br and In to I, are correlated in these valence bases with no counterpoise correction, which overbinds their saddles and complexes (by up to 26 kJ/mol, or 39%, in a few tests in MP2).", "thermal_terms": "Ideal gases at 1 bar, of rigid rotors with unscaled harmonic vibrations, each in one conformer. The entropy of modes under about 100 cm⁻¹ is damped by Grimme's formula. All the methods share these terms.", "rates": "Transition-state theory from the free reactants over each saddle, with Eckart's tunnelling. That is in series with their meeting, as hard spheres 5 Å across, and with the products' parting, by detailed balance with such a meeting (or for a single product, with its falling apart at kT/h). They're forward rates, in the limit of high pressure, with any complex in a steady state. An error of 10 kJ/mol changes one eightfold at 300 °C. The shared entropies' error can be tenfold too, and isn't in the spread."}, "known_errors": ["Against measurements on small molecules, ωB97M-V missed three of our five marks. Its reaction enthalpies are off by 7 kJ/mol on average (8%) in 27 cases with no transition metal, which passed, and by 20 (24%) in 14 with one, which missed. Its 16 rates of abstraction are off threefold on average, which passed. Its 12 other rates are off twentyfold, and their changes between like cases by 106%, which missed. The worst are its only two of transition metals: Ti(NMe2)4 with NH3 is ten million times too slow, for no known reason, and Fe(CO)4 with H2, which changes spin, 20,000 times too fast. Its 20 activation energies are off by 7 kJ/mol (42%), which missed. In that order CCSD(T), which lacks that Ti case, is off by 6%, 16%, elevenfold, eightfold and 21%. Four more cases have no calculated rate. Nearly all the rates are of silanes and germanes, and none is of Mo, W, Ru, Rh or Ir, nor of an exchange between centres, a silylation, an addition to an oxo or a transfer of O.", "In 47 random cases with a rate, most of them small, a separate search from other random starts gave one over ten times higher in 1 (2%), by 300,000 times, and over ten times lower in 2.", "DFT refines only the potential's lowest saddle for a stage, unless that fails. "], "molecules": {"MoHF5": {"spin": "singlet", "reacting_bonds": ["Mo–F 1.83 Å, order 0.94"], "charges_e": ["Mo +1.06"], "dipole_D": 0.94, "symmetry_number": 1}, "SiH4": {"spin": "singlet", "reacting_bonds": ["Si–H 1.48 Å, order 0.96"], "charges_e": ["Si +0.29"], "dipole_D": 0.0, "symmetry_number": 12}, "MoH2F4": {"spin": "singlet", "reacting_bonds": ["Mo–H 1.64 Å, order 0.93"], "charges_e": ["Mo +0.96"], "dipole_D": 1.36, "symmetry_number": 2}, "SiH3F": {"spin": "singlet", "reacting_bonds": ["Si–F 1.61 Å, order 1.06"], "charges_e": ["Si +0.43"], "dipole_D": 1.32, "symmetry_number": 3}}, "reaction_enthalpy_at_298_K_kJ_mol": {"ωB97M-V": -77.6, "PW6B95-D3(BJ)": -69.5, "PBE0-D3(BJ)": -64.9, "r²SCAN-D4": -46.2, "CCSD(T)": -81.8, "range": "35.6 kJ/mol, 52% of their mean size", "signs": "agree"}, "of_which_zero_point_kJ_mol": 1.1, "reaction_entropy_at_298_K_J_mol_K": 17.8, "ωB97M-V_reaction_free_energy_at_1_bar_kJ_mol": {"100 °C": -84.3, "200 °C": -86.2, "300 °C": -88.0, "400 °C": -89.9}, "paths": [{"whole_spin": "singlet", "tries": 192, "path": "The lowest found. A lower one may exist.", "stages": [{"saddle_between": "the reactants' complex and the products' complex, by descents in DFT", "imaginary_mode_cm-1": "259i", "enthalpy_over_the_free_reactants_at_298_K_kJ_mol": {"ωB97M-V": 56.2, "PW6B95-D3(BJ)": 51.2, "PBE0-D3(BJ)": 55.6, "r²SCAN-D4": 53.1, "CCSD(T)": 53.8, "range": "5.0 kJ/mol, 9% of their mean size", "signs": "agree"}, "of_which_zero_point_kJ_mol": 7.8, "entropy_at_298_K_J_mol_K": -144.3, "parting": ["Mo–F 2.07 Å, order 0.41", "Si–H 1.68 Å, order 0.42"], "forming": ["Mo–H 1.81 Å, order 0.53", "Si–F 1.88 Å, order 0.51"], "other_bonds_between_the_two": ["Mo–Si 3.00 Å, order 0.23"], "charge_on_the_first_reactants_atoms_e": -0.05, "structure_Å": "Mo 0.00 0.00 0.00; F -0.13 1.82 0.21; F -1.80 0.03 0.36; F 1.87 0.17 0.88; F 0.38 -1.78 0.35; F 1.06 0.32 -1.46; H -0.73 -0.83 -1.21; Si 1.33 0.13 2.68; H 1.90 1.48 2.84; H -0.09 -0.08 1.81; H 0.31 0.04 3.79; H 2.18 -1.06 2.87"}]}], "rates": {"°C": [100, 200, 300, 400], "log10_rate_constant_cm3_per_molecule_and_s": {"ωB97M-V": [-21.8, -20.0, -18.8, -17.9], "PW6B95-D3(BJ)": [-21.1, -19.5, -18.4, -17.5], "PBE0-D3(BJ)": [-21.7, -19.9, -18.8, -17.9], "r²SCAN-D4": [-21.4, -19.7, -18.5, -17.7], "CCSD(T)": [-21.5, -19.8, -18.6, -17.7], "range": [0.7, 0.5, 0.4, 0.4]}, "ωB97M-V_log10_chance_per_collision": [-12.5, -10.7, -9.5, -8.7], "ωB97M-V_limited_at_300_°C_by": "a saddle", "ωB97M-V_tunnelling_factor_at_the_highest_saddle": [1.0, 1.0, 1.0, 1.0]}, "doubts": ["Some of these results are doubtful; see the notes after them."], "notes_on_the_results": {"doubts": ["In ωB97X-D3(BJ) MoH2F4 has a singlet form at least 43 kJ/mol lower, in which a new H–H bond has formed, so it may not last.", "DFT didn't confirm the potential's lowest saddle for a stage of the singlet path, so the one given is from its next, which was up to 39 kJ/mol higher."]}, "run_times": ["search over shapes, conformers and spins, with the learned potential OrbMol-v2, 4 runs (5 to 7 atoms): 13 to 35 s each on 4 vCPUs (AMD EPYC, Intel Xeon).", "ωB97X-D3(BJ) relaxations and vibrations, and single points in four functionals, in PySCF, 3 runs (7 atoms): 213 to 799 s each on 8 vCPUs (AMD EPYC).", "ωB97X-D3(BJ) relaxations and vibrations, and single points in four functionals, in PySCF, 2 runs (5 atoms): 24 to 30 s each on 4 vCPUs (AMD EPYC).", "search for a reaction's path, with the learned potential OrbMol-v2, 2 runs (12 atoms): 329 to 655 s each on 16 vCPUs (AMD EPYC).", "ωB97X-D3(BJ) saddle search and vibrations, and single points in four functionals, in PySCF (12 atoms): 4,568 s on 8 vCPUs (AMD EPYC).", "CCSD(T) in a triple-zeta basis, and MP2 in that and a quadruple-zeta one, in PySCF (12 atoms): 2,592 s on 16 vCPUs (AMD EPYC).", "CCSD(T) in a triple-zeta basis, and MP2 in that and a quadruple-zeta one, in PySCF, 2 runs (7 atoms): 337 to 765 s each on 8 vCPUs (AMD EPYC).", "CCSD(T) in a triple-zeta basis, and MP2 in that and a quadruple-zeta one, in PySCF, 2 runs (5 atoms): 18 to 38 s each on 4 vCPUs (AMD EPYC).", "search for forms with the ligands in other places, with the learned potential OrbMol-v2 (7 atoms): 39 s on 4 vCPUs (AMD EPYC)."]}